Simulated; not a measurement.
{"formula": "VMoSb4", "space_group": "Cm", "property": "plasma frequency and Fermi velocity", "method": {"name": "r²SCAN", "program": "The DFT code and BoltzTraP2 26.3.1", "known_error": "In our tests on 28 metals, its plasma frequencies missed the measured ones by 13% in the median and were mostly too high, most of all in the magnets Fe and FeSn, at 1.7 and 2.6 times the measured."}, "notes": ["BoltzTraP2 interpolated the bands from 215 irreducible k-points. The sums over the Fermi surface are at 300 K, without spin–orbit coupling. The plasma frequency is Drude's, unscreened. All electrons are taken to have one mean free path λ, which isn't calculated. Correlations that make electrons heavier are left out.", "These are the figures of the magnetic order that is given, and can change much with that order.", "The remaining notes are on the crystal's structure and ground state.", "r²SCAN can give a metal moments that are too large, or that the real one lacks, and can choose the wrong order."], "structure": {"cell": {"a": 10.133, "b": 3.582, "c": 8.223, "beta": 120.46}, "sites": [["V", "2a", 0, 0, 0], ["Mo", "2a", 0.3086, 0, 0.3921], ["Sb", "2a", 0.0058, 0, 0.6617], ["Sb", "2a", 0.3063, 0, 0.7371], ["Sb", "2a", 0.5601, 0, 0.3028], ["Sb", "2a", 0.7511, 0, 0.0928]], "relaxed_in": "r²SCAN", "starting_structure": "a guess, made by putting other elements into another crystal's structure, and relaxing or resizing it with learned potentials"}, "values": {"plasma_frequency_eV": 1.71, "rms_fermi_velocity_1e5_m_per_s": 3.41, "resistivity_times_mean_free_path_1e-16_ohm_m2": 64.2, "lowest_plasma_frequency_eV": 1.14, "highest_plasma_frequency_eV": 2.14, "resistivity_times_mean_free_path_along_best_axis_1e-16_ohm_m2": 44.5, "resistivity_times_mean_free_path_along_worst_axis_1e-16_ohm_m2": 111}, "ground_state": {"method": "r²SCAN", "program": "dft", "energy_above_hull_meV_per_atom": 35, "magnetic_order": "antiferromagnetic"}, "notes_on_the_results": {"notes": ["The plasma frequency is 2.14 eV at 6° from the normal to the ab plane, 1.68 at 6° from a and 1.14 along b, with a root mean square of 1.71. On their own k-mesh, these sums have 0.21 states per eV and atom at the Fermi level.", "The resistivity times λ is 44.5 × 10⁻¹⁶ Ω m² at 10° from the normal to the ab plane, 65.6 at 10° from a and 111 along b, with a harmonic mean of 64.2."]}, "run_times": {"this_property": ["r²SCAN single point with band energies, 3 runs (12 atoms, 400 k-points, spin-polarised): from 52 s (bands at 88 k-points) to 88 s (bands at 320 k-points) on 16 vCPUs (AMD EPYC), summing to 3.7 min.", "BoltzTraP2, band interpolation and Boltzmann transport, 2 runs (12 atoms, 10 bands): 3 s (88 irreducible k-points) and 3 s (215 irreducible k-points) on 4 vCPUs (AMD EPYC).", "Together these used 59 vCPU-minutes."]}}